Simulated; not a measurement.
{"series": "Adsorption of the hydrides of C, N, O and F on bare monoclinic HfO₂(-111)", "what_changes": "the element", "about": "These values are gathered from the members' own records, and the series may have further members that aren't given here. A pair of members is compared in the methods that have both. The methods disagree on it if two put it in opposite orders, each by more than any stated margin, and it's otherwise too close to tell if one is within that margin. Signs are counted likewise. A percentage is null where the mean size is within the margin. Agreement between methods doesn't show that they're right.", "quantities": [{"quantity": "adsorption energy, in eV", "methods_and_checks": ["Plane-wave PAW DFT, with one adsorbate in a periodic slab's cell. A learned potential proposed the poses, r²SCAN+rVV10 relaxed the best, and the other functionals took its lowest structure, which they relaxed again on metals and left as it was elsewhere, so another form may be lower in them. Each value is for the lowest structure found in which the adsorbate stays whole, counted from the clean slab and the free adsorbate, and is negative for binding. A member that reacted in every start, or in effect in its lowest structure, is missing. Reactions weren't searched for and no barrier was calculated, so a member with no remark on a lower product may be only metastable too. Members can also differ in their cell, as each one's coverage shows, and unlike surfaces in their slab's thickness and in how fully they're ended."], "members": [{"member": "CH4", "note": "0.8 per nm²; H partly bonded to the surface's Hf at 2.59 Å", "r²SCAN+rVV10": -0.31, "rev-vdW-DF2": -0.22, "RPBE-D3": -0.22, "HSE06-D3": -0.31, "ωB97M-V": -0.31}, {"member": "NH3", "note": "0.8 per nm²; N bonded to the surface's Hf at 2.35 Å, hydrogen-bonded", "r²SCAN+rVV10": -1.43, "rev-vdW-DF2": -1.29, "RPBE-D3": -1.21, "HSE06-D3": -1.39, "ωB97M-V": -1.44}, {"member": "H2O", "note": "0.8 per nm²; O bonded to the surface's Hf at 2.22 Å, hydrogen-bonded; the search also met a lower product of a reaction, at -1.67 eV in r²SCAN+rVV10", "r²SCAN+rVV10": -1.45, "rev-vdW-DF2": -1.27, "RPBE-D3": -1.08, "HSE06-D3": -1.35, "ωB97M-V": -1.4}, {"member": "HF", "note": "0.8 per nm²; F bonded to the surface's Hf at 2.44 Å, hydrogen-bonded; the search also met a lower product of a reaction, at -2.23 eV in r²SCAN+rVV10; its class is unchecked against measurements", "r²SCAN+rVV10": -0.4, "rev-vdW-DF2": -0.26, "RPBE-D3": -0.13, "HSE06-D3": -0.28, "ωB97M-V": -0.29}], "agreement": {"margin": 0.05, "all methods": {"on_each_member's_sign": {"agree": 4, "disagree": 0}, "on_each_pair's_order": {"agree": 4, "disagree": 1, "too_close_to_tell": 1}}, "rev-vdW-DF2 against r²SCAN+rVV10": {"on_each_member's_sign": {"agree": 4, "disagree": 0}, "on_each_pair's_order": {"agree": 4, "disagree": 0, "too_close_to_tell": 2}, "mean_difference": 0.137, "mean_absolute_difference_as_percent_of_the_mean_size": 15.3, "mean_absolute_difference_in_changes_between_members_as_percent_of_their_mean_size": 6.1}, "RPBE-D3 against r²SCAN+rVV10": {"on_each_member's_sign": {"agree": 4, "disagree": 0}, "on_each_pair's_order": {"agree": 4, "disagree": 1, "too_close_to_tell": 1}, "mean_difference": 0.237, "mean_absolute_difference_as_percent_of_the_mean_size": 26.5, "mean_absolute_difference_in_changes_between_members_as_percent_of_their_mean_size": 20.0}, "HSE06-D3 against r²SCAN+rVV10": {"on_each_member's_sign": {"agree": 4, "disagree": 0}, "on_each_pair's_order": {"agree": 4, "disagree": 0, "too_close_to_tell": 2}, "mean_difference": 0.065, "mean_absolute_difference_as_percent_of_the_mean_size": 7.2, "mean_absolute_difference_in_changes_between_members_as_percent_of_their_mean_size": 9.4}, "ωB97M-V against r²SCAN+rVV10": {"on_each_member's_sign": {"agree": 4, "disagree": 0}, "on_each_pair's_order": {"agree": 4, "disagree": 0, "too_close_to_tell": 2}, "mean_difference": 0.0375, "mean_absolute_difference_as_percent_of_the_mean_size": 4.7, "mean_absolute_difference_in_changes_between_members_as_percent_of_their_mean_size": 9.2}}}]}